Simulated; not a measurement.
{"series": "Paramagnetic pairs with a vacancy of Si in zircon, ZrSiO₄, at the charge 0", "what_changes": "its partner (a small v is a vacancy)", "about": "These values are gathered from the members' own records, and the series may have further members that aren't given here. A pair of members is compared in the methods that have both. The methods disagree on it if two put it in opposite orders, each by more than any stated margin, and it's otherwise too close to tell if one is within that margin. Signs are counted likewise. A percentage is null where the mean size is within the margin. Agreement between methods doesn't show that they're right.", "quantities": [{"quantity": "the principal hyperfine coupling of ¹⁷O, for the shell and along the axis where it's largest in HSE06, in MHz", "methods_and_checks": ["These are calculated by DFT in VASP, in HSE06, a dielectric-dependent PBE0, r²SCAN and PBEsol, all at HSE06's static structure, with no spin–orbit coupling. Even in the hybrids, a small isotropic part can be off by tens of per cent or more for that reason, as each record's tests on radicals show. Each cell has one k-point. For the same spin density a coupling goes as 1/S. Against measured couplings, HSE06's median error in size was 7% for nuclei other than transition-metal guests' own, which passed our check, and 39% for those, which missed it: d³ and d⁵ ions were too small, and the d⁷ and d⁸ ions of Co, Ni and Cu too large."], "members": [{"member": "F_O, S = 1/2", "note": "a small coupling of Zr is rough", "HSE06": -217.0, "DD-PBE0": -218.0, "r²SCAN": -237.0, "PBEsol": -180.0}, {"member": "P_Si, S = 1/2", "note": "a small coupling of Zr is rough", "HSE06": -217.0, "DD-PBE0": -217.0, "r²SCAN": -237.0, "PBEsol": -179.0}], "agreement": {"margin": 1.0, "all methods": {"on_each_member's_sign": {"agree": 2, "disagree": 0}, "on_each_pair's_order": {"agree": 0, "disagree": 0, "too_close_to_tell": 1}}, "DD-PBE0 against HSE06": {"on_each_member's_sign": {"agree": 2, "disagree": 0}, "on_each_pair's_order": {"agree": 0, "disagree": 0, "too_close_to_tell": 1}, "mean_difference": -0.5, "mean_absolute_difference_as_percent_of_the_mean_size": 0.2, "mean_absolute_difference_in_changes_between_members_as_percent_of_their_mean_size": null}, "r²SCAN against HSE06": {"on_each_member's_sign": {"agree": 2, "disagree": 0}, "on_each_pair's_order": {"agree": 0, "disagree": 0, "too_close_to_tell": 1}, "mean_difference": -20.0, "mean_absolute_difference_as_percent_of_the_mean_size": 9.2, "mean_absolute_difference_in_changes_between_members_as_percent_of_their_mean_size": null}, "PBEsol against HSE06": {"on_each_member's_sign": {"agree": 2, "disagree": 0}, "on_each_pair's_order": {"agree": 0, "disagree": 0, "too_close_to_tell": 1}, "mean_difference": 37.5, "mean_absolute_difference_as_percent_of_the_mean_size": 17.3, "mean_absolute_difference_in_changes_between_members_as_percent_of_their_mean_size": null}}}, {"quantity": "the principal hyperfine coupling of ²⁹Si, for the shell and along the axis where it's largest in HSE06, in MHz", "methods_and_checks": ["These are calculated by DFT in VASP, in HSE06, a dielectric-dependent PBE0, r²SCAN and PBEsol, all at HSE06's static structure, with no spin–orbit coupling. Even in the hybrids, a small isotropic part can be off by tens of per cent or more for that reason, as each record's tests on radicals show. Each cell has one k-point. For the same spin density a coupling goes as 1/S. Against measured couplings, HSE06's median error in size was 7% for nuclei other than transition-metal guests' own, which passed our check, and 39% for those, which missed it: d³ and d⁵ ions were too small, and the d⁷ and d⁸ ions of Co, Ni and Cu too large."], "members": [{"member": "F_O, S = 1/2", "note": "a small coupling of Zr is rough", "HSE06": 0.72, "DD-PBE0": 0.72, "r²SCAN": 0.86, "PBEsol": 0.85}, {"member": "P_Si, S = 1/2", "note": "a small coupling of Zr is rough", "HSE06": 0.73, "DD-PBE0": 0.73, "r²SCAN": 0.9, "PBEsol": 0.84}], "agreement": {"margin": 1.0, "all methods": {"on_each_member's_sign": {"agree": 0, "disagree": 0, "too_close_to_tell": 2}, "on_each_pair's_order": {"agree": 0, "disagree": 0, "too_close_to_tell": 1}}, "DD-PBE0 against HSE06": {"on_each_member's_sign": {"agree": 0, "disagree": 0, "too_close_to_tell": 2}, "on_each_pair's_order": {"agree": 0, "disagree": 0, "too_close_to_tell": 1}, "mean_difference": 0.0, "mean_absolute_difference_as_percent_of_the_mean_size": null, "mean_absolute_difference_in_changes_between_members_as_percent_of_their_mean_size": null}, "r²SCAN against HSE06": {"on_each_member's_sign": {"agree": 0, "disagree": 0, "too_close_to_tell": 2}, "on_each_pair's_order": {"agree": 0, "disagree": 0, "too_close_to_tell": 1}, "mean_difference": 0.155, "mean_absolute_difference_as_percent_of_the_mean_size": null, "mean_absolute_difference_in_changes_between_members_as_percent_of_their_mean_size": null}, "PBEsol against HSE06": {"on_each_member's_sign": {"agree": 0, "disagree": 0, "too_close_to_tell": 2}, "on_each_pair's_order": {"agree": 0, "disagree": 0, "too_close_to_tell": 1}, "mean_difference": 0.12, "mean_absolute_difference_as_percent_of_the_mean_size": null, "mean_absolute_difference_in_changes_between_members_as_percent_of_their_mean_size": null}}}, {"quantity": "the principal hyperfine coupling of ⁹¹Zr, for the shell and along the axis where it's largest in HSE06, in MHz", "methods_and_checks": ["These are calculated by DFT in VASP, in HSE06, a dielectric-dependent PBE0, r²SCAN and PBEsol, all at HSE06's static structure, with no spin–orbit coupling. Even in the hybrids, a small isotropic part can be off by tens of per cent or more for that reason, as each record's tests on radicals show. Each cell has one k-point. For the same spin density a coupling goes as 1/S. Against measured couplings, HSE06's median error in size was 7% for nuclei other than transition-metal guests' own, which passed our check, and 39% for those, which missed it: d³ and d⁵ ions were too small, and the d⁷ and d⁸ ions of Co, Ni and Cu too large."], "members": [{"member": "F_O, S = 1/2", "note": "a small coupling of Zr is rough", "HSE06": 4.62, "DD-PBE0": 4.46, "r²SCAN": 5.08, "PBEsol": 5.87}, {"member": "P_Si, S = 1/2", "note": "a small coupling of Zr is rough", "HSE06": 5.47, "DD-PBE0": 5.58, "r²SCAN": 5.13, "PBEsol": 5.42}], "agreement": {"margin": 1.0, "all methods": {"on_each_member's_sign": {"agree": 2, "disagree": 0}, "on_each_pair's_order": {"agree": 0, "disagree": 0, "too_close_to_tell": 1}}, "DD-PBE0 against HSE06": {"on_each_member's_sign": {"agree": 2, "disagree": 0}, "on_each_pair's_order": {"agree": 0, "disagree": 0, "too_close_to_tell": 1}, "mean_difference": -0.025, "mean_absolute_difference_as_percent_of_the_mean_size": 2.7, "mean_absolute_difference_in_changes_between_members_as_percent_of_their_mean_size": null}, "r²SCAN against HSE06": {"on_each_member's_sign": {"agree": 2, "disagree": 0}, "on_each_pair's_order": {"agree": 0, "disagree": 0, "too_close_to_tell": 1}, "mean_difference": 0.06, "mean_absolute_difference_as_percent_of_the_mean_size": 7.9, "mean_absolute_difference_in_changes_between_members_as_percent_of_their_mean_size": null}, "PBEsol against HSE06": {"on_each_member's_sign": {"agree": 2, "disagree": 0}, "on_each_pair's_order": {"agree": 0, "disagree": 0, "too_close_to_tell": 1}, "mean_difference": 0.6, "mean_absolute_difference_as_percent_of_the_mean_size": 12.9, "mean_absolute_difference_in_changes_between_members_as_percent_of_their_mean_size": null}}}]}